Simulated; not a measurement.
{"material": "Fm-3m Rb₂Se(111) on P6₃/mmc MoS₂(0001)", "family": "junctions of semiconductors and insulators", "design": {"substrate": "MoS2", "film": "Rb2Se", "fit": 1}, "method": "One abrupt interface between two stoichiometric slabs in vacuum, at 0 K, with the film strained to the substrate. Indices are on the axes of each space group's standard setting. Each crystal was relaxed beforehand in r²SCAN+rVV10 in VASP. The learned potential PET-MAD ranked its faces and endings, and with D3 chose the arrangement, and but for magnetic metals and some other magnets set the film's thinning and inner displacements and each slab's far face, which DFT holds as they are. r²SCAN+rVV10 in our DFT code (PAW, 480 eV, dipole correction) relaxed up to 6 Å on each side of the interface, and the same atoms of each slab alone, for up to three pairs of endings. The values are those of the pair with the highest work of separation less the cost of its two cuts, which is the potential's less what the bare slabs gain in DFT. Band edges are those of the unstrained bulk crystals in HSE06, plus any spin–orbit shift from r²SCAN in VASP, lined up by the atoms' potentials in each slab's middle, and followed to the interface along any field there.", "check_against_measurements": {"summary": "The valence offsets were compared with published measurements on 103 pairs, whatever face was measured, and the conduction offsets on 40, many of them derived from measured gaps. They were 0.91 and 0.93 eV off (root mean square). Half of the valence offsets were within 0.38 eV, but 19 missed by over 1 eV, and the worst by 3.9 eV. Sorted afterwards, those with a face that is said to be made neutral by a partly filled plane, or with a warning of a field, did no better than predicting no change, and those with a gap of over 6 eV were about 1.2 eV off. The work and the dipole are unchecked. About a fifth of the library was added after this comparison: most of its magnets, ordered alloys and semimetals, every crystal of over 24 atoms, and those with Pr, Nd or a noble gas.", "properties": {"valence offset": {"bar": "missed, with a mean error in a change of 0.92 eV, against a bar of 0.35 and 1.76 for predicting no change", "least_change_taken_as_resolved": "0.95 eV"}, "conduction offset": {"bar": "missed, with a mean error in a change of 0.70 eV, against a bar of 0.35 and 1.42 for predicting no change", "least_change_taken_as_resolved": "0.95 eV"}}}, "known_limit": "Our DFT code often warns that a k-mesh, which is shifted off Γ, lacks the crystal's symmetry. For 107 bulk crystals with that warning, the HSE06 gaps were within 0.1 eV of VASP's. Its effect on the slabs is untested.", "warnings": ["Nothing tests how far the two crystals would react in time, or whether this interface could be grown. Other faces, endings or oxygen contents can give very different values."], "substrate": {"formula": "MoS2", "space_group": "P6_3/mmc", "lattice_lengths_A": [3.175, 3.175, 12.402], "face": "(0001)", "cells_in_the_ending": 1, "outer_planes_before_relaxing": "S, Mo at 1.6 Å", "on_the_relaxed_bare_face": "each element's outermost atom lies at a depth of 0.0 Å for S and 1.6 Å for Mo", "hse06_gap_eV": 1.45, "r2scan_rvv10_gap_without_spin_orbit_coupling_eV": 1.01, "spin_orbit_coupling_included": true, "bare_ionisation_energy_eV": 5.73, "bare_electron_affinity_eV": 4.29}, "film": {"formula": "Rb2Se", "space_group": "Fm-3m", "lattice_lengths_A": [7.993, 7.993, 7.993], "face": "(111)", "cells_in_the_ending": 1, "outer_planes_before_relaxing": "Rb, Se at 1.2 Å, Rb at 2.3 Å", "on_the_relaxed_bare_face": "each element's outermost atom lies at a depth of 0.0 Å for Rb and 1.2 Å for Se", "note": "The lattice lengths are the unstrained crystal's, and the bare levels the strained film's.", "hse06_gap_eV": 2.63, "r2scan_rvv10_gap_without_spin_orbit_coupling_eV": 2.12, "spin_orbit_coupling_included": true, "bare_ionisation_energy_eV": 3.22, "bare_electron_affinity_eV": 0.59}, "fit": "1 cell of Rb₂Se(111) on 3 of MoS₂(0001), with [1-10] along [1-100], in 26.2 Å² and 48 atoms; the film is strained by −2.7% and −2.7% in the plane and +2.7% along its normal", "values": {"valence_offset_eV": 0.88, "conduction_offset_eV": 2.06, "work_of_separation_J_per_m2": 0.28, "shortest_distance_across_A": 3.55, "interface_dipole_eV": -1.63, "alignment": "staggered (type II), with the lower conduction edge in MoS₂ and the higher valence edge in Rb₂Se"}, "standard_errors": {}, "definitions": {"valence_offset_eV": "The film's valence edge less the substrate's.", "conduction_offset_eV": "The film's conduction edge less the substrate's.", "work_of_separation_J_per_m2": "The energy to part the interface into two relaxed slabs, with the film still strained.", "shortest_distance_across_A": "The shortest distance between an atom of the substrate and one of the film.", "interface_dipole_eV": "How far joining raises the film's levels against the substrate's, from where a common vacuum level puts them."}, "search": ["the learned potential PET-MAD, with D3's dispersion, relaxed 32 placings, and has a work of separation of 0.45 J/m² for this one", "MoS₂ ends, before relaxing and in one cell of its face, in S, Mo at 1.6 Å", "Rb₂Se ends, before relaxing and in one cell of its face, in Rb, Se at 1.2 Å, Rb at 2.3 Å"], "other_endings": [], "bonding": "shortest distance across 3.55 Å (Rb–S, the film's atom first); contacts within 1.17 times their covalent radii and 0.7 Å of both atoms' shortest: Rb–S 11.5 per nm² at 3.55–3.56 Å", "structure": {"cell_A": [[0.0, 5.499, 0.0], [-4.762, -2.749, 0.0], [0.0, 0.0, 56.0]], "symbols": "S Mo S S Mo S S Mo S S Mo S S Mo S S Mo S S Mo S S Mo S S Mo S S Mo S S Mo S S Mo S Rb Se Rb Rb Se Rb Rb Se Rb Rb Se Rb", "substrate_atoms": 36, "positions_from_the_learned_potential_A": [[-1.59, 0.92, 7.17], [-3.18, 1.83, 8.73], [-1.59, 0.92, 10.29], [-3.17, 1.83, 13.34], [-1.59, 0.92, 14.89], [-3.17, 1.83, 16.45], [-1.59, 0.92, 19.54], [-3.17, 1.83, 21.09], [-1.59, 0.92, 22.65], [-3.17, 1.83, 25.67], [-1.59, 0.91, 27.22], [-3.17, 1.83, 28.77], [-3.18, -1.83, 7.17], [-0.0, 1.83, 8.73], [-3.18, -1.83, 10.29], [-0.0, 1.83, 13.34], [-3.17, -1.83, 14.89], [-0.0, 1.83, 16.45], [-3.17, -1.83, 19.54], [-0.0, 1.83, 21.09], [-3.17, -1.83, 22.65], [-4.76, -0.92, 25.67], [-3.17, 3.66, 27.22], [-4.76, -0.92, 28.77], [-0.0, 3.67, 7.17], [-1.59, -0.92, 8.73], [-0.0, 3.67, 10.29], [-1.59, 4.58, 13.34], [-0.0, 3.67, 14.89], [-1.59, 4.58, 16.45], [-0.0, 3.67, 19.54], [-1.59, 4.58, 21.09], [-0.0, 3.67, 22.65], [-1.58, 4.58, 25.67], [-4.76, 0.91, 27.22], [-1.58, 4.58, 28.77], [-0.01, 5.46, 48.83], [-1.6, 2.72, 47.54], [-3.18, -0.04, 46.26], [-1.6, 2.71, 44.0], [-3.18, -0.04, 42.77], [-0.01, 5.46, 41.54], [-3.18, -0.04, 39.26], [-0.01, 5.46, 38.03], [-1.59, 2.71, 36.8], [-0.01, 5.47, 34.46], [-1.59, 2.73, 33.38], [-3.19, -0.02, 31.91]], "relaxed_positions_A": [[-1.59, 0.92, 7.17], [-3.18, 1.83, 8.73], [-1.59, 0.92, 10.29], [-3.17, 1.83, 13.34], [-1.59, 0.92, 14.89], [-3.17, 1.83, 16.45], [-1.59, 0.92, 19.54], [-3.17, 1.83, 21.09], [-1.59, 0.92, 22.65], [-3.17, 1.83, 25.73], [-1.59, 0.91, 27.29], [-3.17, 1.83, 28.85], [-3.18, -1.83, 7.17], [-0.0, 1.83, 8.73], [-3.18, -1.83, 10.29], [0.0, 1.83, 13.34], [-3.17, -1.83, 14.89], [0.0, 1.83, 16.45], [-3.17, -1.83, 19.54], [0.0, 1.83, 21.09], [-3.17, -1.83, 22.65], [-4.76, -0.92, 25.73], [-3.17, 3.66, 27.29], [-4.76, -0.92, 28.84], [-0.0, 3.67, 7.17], [-1.59, -0.92, 8.73], [-0.0, 3.67, 10.29], [-1.59, 4.58, 13.34], [0.0, 3.67, 14.89], [-1.59, 4.58, 16.45], [0.0, 3.67, 19.54], [-1.59, 4.58, 21.09], [0.0, 3.67, 22.65], [-1.58, 4.58, 25.73], [-4.76, 0.91, 27.29], [-1.58, 4.57, 28.85], [-0.01, 5.47, 48.72], [-1.6, 2.73, 47.43], [-3.18, -0.03, 46.15], [-1.6, 2.72, 43.9], [-3.18, -0.03, 42.67], [-0.01, 5.47, 41.44], [-3.18, -0.03, 39.16], [-0.01, 5.47, 37.93], [-1.59, 2.72, 36.7], [-0.01, 5.48, 34.41], [-1.6, 2.73, 33.21], [-3.18, -0.02, 31.89]], "largest_force_eV_per_A": 0.021}, "run_times": ["structure search with the learned potential PET-MAD and D3 (48 atoms): 77 s on 16 vCPUs (AMD EPYC).", "r²SCAN+rVV10 potentials and edges of a bulk crystal in our DFT code, 2 runs (3 to 6 atoms): 5 s each on 16 vCPUs (AMD EPYC, Intel Xeon).", "HSE06 band edges of a bulk crystal in our DFT code, 2 runs (3 to 6 atoms): 5 to 6 s each on 16 vCPUs (AMD EPYC).", "r²SCAN+rVV10 relaxation of a slab in our DFT code, 3 runs (12 to 48 atoms): 13 to 93 s each on 16 vCPUs (AMD EPYC).", "r²SCAN+rVV10 single point of a slab in our DFT code, 3 runs (12 to 48 atoms): 8 to 52 s each on 16 vCPUs (AMD EPYC)."]}